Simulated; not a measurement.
{"series": "Selective deposition: each precursor on a layer of IMe [1,3-dimethylimidazol-2-ylidene] on bare W(110)", "what_changes": "the precursor", "about": "These values are gathered from the members' own records, and the series may have further members that aren't given here. A pair of members is compared in the methods that have both. The methods disagree on it if two put it in opposite orders, each by more than any stated margin, and it's otherwise too close to tell if one is within that margin. Signs are counted likewise. A percentage is null where the mean size is within the margin. Agreement between methods doesn't show that they're right.", "quantities": [{"quantity": "the whole precursor's adsorption energy on the full layer, in eV", "methods_and_checks": ["Plane-wave PAW DFT on slabs in the DFT code. Learned potentials proposed the structures, r²SCAN+rVV10 converged them, and any other method is a single point on those. Energies have no zero-point terms. Each member has the fastest of its searched reactions, by transition-state theory at 250 °C and 10 Pa, so the sort can change along the series. A product can fall back until its by-product leaves, or until a further step uses it up, which is assumed to take a second. An H atom that splits off an arriving molecule on a metal is assumed not to return. The layer is one packing in a small periodic cell, on an ideal slab, and a missing molecule repeats in every cell. A real layer has a range of gaps, and boundaries and dirt, and can spread aside to make room. A co-reactant can also change it, as by hydrolysing a silane's remaining ligands. So these numbers don't say whether a real film grows. No barrier in a layer has been checked against a measurement. Forty cases on layers were searched again, from another seed and with twice the effort. In r²SCAN+rVV10, 76 bound states moved by 0.06 eV on average (5% of the binding), and three were lower by 0.2 to 0.9 eV. 126 reactions' tops moved by 0.15 eV (13% of their mean distance from the gas's level): 12 were lower by 0.2 to 1.3 eV, and 14 higher by 0.2 to 1.0. So the fastest rate at 250 °C moved over a hundredfold on 17 of 75 faces. Both searches share their potentials and their rules for sites, and can miss the same path. These are calculated steps on ideal slabs, and no forecast of whether or where a film grows, even where the methods agree. A rule that we built on such steps called 22 of 50 published cases of selective deposition rightly (44%), where always saying “no selectivity” gets 25."], "members": [{"member": "Hf(NMe₂)₄ [tetrakis(dimethylamido)hafnium]", "r²SCAN+rVV10": -0.75, "rev-vdW-DF2": -0.59, "optB88-vdW": -0.88}, {"member": "HfCl₄ [hafnium tetrachloride]", "r²SCAN+rVV10": -0.83, "rev-vdW-DF2": -0.59, "optB88-vdW": -0.72}, {"member": "HfCp(NMe₂)₃ [(cyclopentadienyl)tris(dimethylamido)hafnium]", "r²SCAN+rVV10": -0.84, "rev-vdW-DF2": -0.71, "optB88-vdW": -1.01}, {"member": "Mo(CO)₆ [hexacarbonylmolybdenum]", "r²SCAN+rVV10": -0.55, "rev-vdW-DF2": -0.45, "optB88-vdW": -0.69}, {"member": "MoCl₅ [molybdenum pentachloride]", "r²SCAN+rVV10": -3.44, "rev-vdW-DF2": -2.54, "optB88-vdW": -2.77}], "agreement": {"margin": 0.1, "all methods": {"on_each_member's_sign": {"agree": 5, "disagree": 0}, "on_each_pair's_order": {"agree": 6, "disagree": 0, "too_close_to_tell": 4}}, "rev-vdW-DF2 against r²SCAN+rVV10": {"on_each_member's_sign": {"agree": 5, "disagree": 0}, "on_each_pair's_order": {"agree": 7, "disagree": 0, "too_close_to_tell": 3}, "mean_difference": 0.306, "mean_absolute_difference_as_percent_of_the_mean_size": 23.9, "mean_absolute_difference_in_changes_between_members_as_percent_of_their_mean_size": 29.1}, "optB88-vdW against r²SCAN+rVV10": {"on_each_member's_sign": {"agree": 5, "disagree": 0}, "on_each_pair's_order": {"agree": 6, "disagree": 0, "too_close_to_tell": 4}, "mean_difference": 0.068, "mean_absolute_difference_as_percent_of_the_mean_size": 19.0, "mean_absolute_difference_in_changes_between_members_as_percent_of_their_mean_size": 32.9}}}, {"quantity": "the energy of the fastest reaction's top on the full layer, from the reactants, in eV"}, {"quantity": "the whole precursor's adsorption energy on the layer with one molecule missing, in eV", "methods_and_checks": ["Plane-wave PAW DFT on slabs in the DFT code. Learned potentials proposed the structures, r²SCAN+rVV10 converged them, and any other method is a single point on those. Energies have no zero-point terms. Each member has the fastest of its searched reactions, by transition-state theory at 250 °C and 10 Pa, so the sort can change along the series. A product can fall back until its by-product leaves, or until a further step uses it up, which is assumed to take a second. An H atom that splits off an arriving molecule on a metal is assumed not to return. The layer is one packing in a small periodic cell, on an ideal slab, and a missing molecule repeats in every cell. A real layer has a range of gaps, and boundaries and dirt, and can spread aside to make room. A co-reactant can also change it, as by hydrolysing a silane's remaining ligands. So these numbers don't say whether a real film grows. No barrier in a layer has been checked against a measurement. Forty cases on layers were searched again, from another seed and with twice the effort. In r²SCAN+rVV10, 76 bound states moved by 0.06 eV on average (5% of the binding), and three were lower by 0.2 to 0.9 eV. 126 reactions' tops moved by 0.15 eV (13% of their mean distance from the gas's level): 12 were lower by 0.2 to 1.3 eV, and 14 higher by 0.2 to 1.0. So the fastest rate at 250 °C moved over a hundredfold on 17 of 75 faces. Both searches share their potentials and their rules for sites, and can miss the same path. These are calculated steps on ideal slabs, and no forecast of whether or where a film grows, even where the methods agree. A rule that we built on such steps called 22 of 50 published cases of selective deposition rightly (44%), where always saying “no selectivity” gets 25."], "members": [{"member": "Hf(NMe₂)₄ [tetrakis(dimethylamido)hafnium]", "r²SCAN+rVV10": -1.03, "rev-vdW-DF2": -0.85, "optB88-vdW": -1.18}, {"member": "HfCl₄ [hafnium tetrachloride]", "note": "The full layer's own pose binds less well without the missing molecule.", "r²SCAN+rVV10": -0.66, "rev-vdW-DF2": -0.58, "optB88-vdW": -0.77}, {"member": "HfCp(NMe₂)₃ [(cyclopentadienyl)tris(dimethylamido)hafnium]", "r²SCAN+rVV10": -1.02, "rev-vdW-DF2": -0.82, "optB88-vdW": -1.17}, {"member": "Mo(CO)₆ [hexacarbonylmolybdenum]", "r²SCAN+rVV10": -4.54, "rev-vdW-DF2": -3.78, "optB88-vdW": -3.54}, {"member": "MoCl₅ [molybdenum pentachloride]", "r²SCAN+rVV10": -4.65, "rev-vdW-DF2": -3.75, "optB88-vdW": -3.99}], "agreement": {"margin": 0.1, "all methods": {"on_each_member's_sign": {"agree": 5, "disagree": 0}, "on_each_pair's_order": {"agree": 8, "disagree": 0, "too_close_to_tell": 2}}, "rev-vdW-DF2 against r²SCAN+rVV10": {"on_each_member's_sign": {"agree": 5, "disagree": 0}, "on_each_pair's_order": {"agree": 8, "disagree": 0, "too_close_to_tell": 2}, "mean_difference": 0.424, "mean_absolute_difference_as_percent_of_the_mean_size": 17.8, "mean_absolute_difference_in_changes_between_members_as_percent_of_their_mean_size": 19.3}, "optB88-vdW against r²SCAN+rVV10": {"on_each_member's_sign": {"agree": 5, "disagree": 0}, "on_each_pair's_order": {"agree": 9, "disagree": 0, "too_close_to_tell": 1}, "mean_difference": 0.25, "mean_absolute_difference_as_percent_of_the_mean_size": 17.4, "mean_absolute_difference_in_changes_between_members_as_percent_of_their_mean_size": 27.0}}}, {"quantity": "the energy of the fastest reaction's top on the layer with one molecule missing, from the reactants, in eV"}]}